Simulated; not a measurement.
{"series": "Adsorption of AlMe2Cl on amorphous Al₂O₃, beyond DFT", "what_changes": "how the surface is ended", "about": "These values are gathered from the members' own records, and the series may have further members that aren't given here. A pair of members is compared in the methods that have both. The methods disagree on it if two put it in opposite orders, each by more than any stated margin, and it's otherwise too close to tell if one is within that margin. Signs are counted likewise. A percentage is null where the mean size is within the margin. Agreement between methods doesn't show that they're right.", "quantities": [{"quantity": "adsorption energy, in eV", "methods_and_checks": ["Plane-wave PAW DFT, with one adsorbate in a periodic slab's cell. A learned potential proposed the poses, r²SCAN+rVV10 relaxed the best, and the other functionals took its lowest structure, which they relaxed again on metals and left as it was elsewhere, so another form may be lower in them. Each value is for the lowest structure found in which the adsorbate stays whole, counted from the clean slab and the free adsorbate, and is negative for binding. A member that reacted in every start, or in effect in its lowest structure, is missing. Reactions weren't searched for and no barrier was calculated, so a member with no remark on a lower product may be only metastable too. Members can also differ in their cell, as each one's coverage shows, and unlike surfaces in their slab's thickness and in how fully they're ended. The methods beyond DFT are single points on r²SCAN+rVV10's structures. The RPA takes the whole slab and PBEsol's orbitals, and rSE adds renormalised single excitations. A CCSD(T)-corrected value is RPA+rSE's on the slab, or failing that r²SCAN+rVV10's, plus CCSD(T)'s difference from it on a capped cluster."], "members": [{"member": "amorphous Al₂O₃ with 7.2 F per nm²", "note": "0.9 per nm²; Al bonded to the surface's F at 1.84 Å, with 1 Al–F bond of the slab opened; counted from a metastable form of the clean slab; counted from the monomer, though its vapour can be largely dimers; in r²SCAN+rVV10 its class is unchecked against measurements; in RPA+rSE its class is unchecked against measurements", "RPA+rSE": -1.85, "RPA": -1.74, "r²SCAN+rVV10": -1.97, "rev-vdW-DF2": -1.78, "RPBE-D3": -1.72, "HSE06-D3": -2.0, "ωB97M-V": -1.96}, {"member": "amorphous Al₂O₃ with 7.2 OH per nm²", "note": "0.9 per nm²; Al bonded to the surface's O at 1.84 Å, hydrogen-bonded, with 1 O–H bond of the slab opened; counted from a metastable form of the clean slab; counted from the monomer, though its vapour can be largely dimers; in r²SCAN+rVV10 its class is unchecked against measurements; in RPA+rSE its class is unchecked against measurements", "RPA+rSE": -2.13, "RPA": -2.01, "r²SCAN+rVV10": -2.25, "rev-vdW-DF2": -1.94, "RPBE-D3": -1.88, "HSE06-D3": -2.32, "ωB97M-V": -2.28}], "agreement": {"margin": 0.05, "all methods": {"on_each_member's_sign": {"agree": 2, "disagree": 0}, "on_each_pair's_order": {"agree": 1, "disagree": 0}}, "RPA against RPA+rSE": {"on_each_member's_sign": {"agree": 2, "disagree": 0}, "on_each_pair's_order": {"agree": 1, "disagree": 0}, "mean_difference": 0.115, "mean_absolute_difference_as_percent_of_the_mean_size": 5.8, "mean_absolute_difference_in_changes_between_members_as_percent_of_their_mean_size": 3.6}, "r²SCAN+rVV10 against RPA+rSE": {"on_each_member's_sign": {"agree": 2, "disagree": 0}, "on_each_pair's_order": {"agree": 1, "disagree": 0}, "mean_difference": -0.12, "mean_absolute_difference_as_percent_of_the_mean_size": 6.0, "mean_absolute_difference_in_changes_between_members_as_percent_of_their_mean_size": 0.0}, "rev-vdW-DF2 against RPA+rSE": {"on_each_member's_sign": {"agree": 2, "disagree": 0}, "on_each_pair's_order": {"agree": 1, "disagree": 0}, "mean_difference": 0.13, "mean_absolute_difference_as_percent_of_the_mean_size": 6.5, "mean_absolute_difference_in_changes_between_members_as_percent_of_their_mean_size": 42.9}, "RPBE-D3 against RPA+rSE": {"on_each_member's_sign": {"agree": 2, "disagree": 0}, "on_each_pair's_order": {"agree": 1, "disagree": 0}, "mean_difference": 0.19, "mean_absolute_difference_as_percent_of_the_mean_size": 9.5, "mean_absolute_difference_in_changes_between_members_as_percent_of_their_mean_size": 42.9}, "HSE06-D3 against RPA+rSE": {"on_each_member's_sign": {"agree": 2, "disagree": 0}, "on_each_pair's_order": {"agree": 1, "disagree": 0}, "mean_difference": -0.17, "mean_absolute_difference_as_percent_of_the_mean_size": 8.5, "mean_absolute_difference_in_changes_between_members_as_percent_of_their_mean_size": 14.3}, "ωB97M-V against RPA+rSE": {"on_each_member's_sign": {"agree": 2, "disagree": 0}, "on_each_pair's_order": {"agree": 1, "disagree": 0}, "mean_difference": -0.13, "mean_absolute_difference_as_percent_of_the_mean_size": 6.5, "mean_absolute_difference_in_changes_between_members_as_percent_of_their_mean_size": 14.3}}}]}